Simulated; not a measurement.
{"formula": "LaScPd2Ge2", "space_group": "P-3m1", "property": "Bader charges", "method": {"name": "r²SCAN, with Bader's analysis of the density", "program": "our DFT code", "known_error": "In our tests on over 100 crystals, our DFT code's and VASP's mean charges of an element differed by 0.01 e in the median, and by about 0.3 e at most, in perchlorates, where our DFT code's match a calculation with all the electrons."}, "notes": ["A Bader charge is not an oxidation state: in a salt it's usually smaller, and in an alloy it also counts how the atoms share the space.", "Our own script averages the atoms' charges, and gives any maximum of the density on a bond between two like atoms of a non-metal or metalloid to those atoms.", "Electrons between the atoms, as in an electride, count as an atom's unless the density has a maximum there."], "values": {"mean_charges_e": {"La": 1.59, "Sc": 1.61, "Pd": -0.98, "Ge": -0.62}, "mean_basin_volumes_Å3": {"La": 22.9, "Sc": 10.6, "Pd": 21.8, "Ge": 21.2}}, "structure": {"cell": {"a": 4.389, "c": 7.171}, "sites": [["La", "1a", 0, 0, 0], ["Sc", "1b", 0, 0, 0.5], ["Pd", "2d", "1/3", "2/3", 0.3214], ["Ge", "2d", "1/3", "2/3", 0.7154]], "relaxed_in": "r²SCAN", "starting_structure": "a guess, made by putting other elements into another crystal's structure, and relaxing or resizing it with learned potentials"}, "ground_state": {"method": "r²SCAN", "program": "our DFT code", "energy_above_hull_meV_per_atom": 0, "magnetic_order": "none"}, "run_times": {"this_property": ["Our DFT code, r²SCAN single point with Bader charges (6 atoms, 847 k-points): 15 s on 4 vCPUs (AMD EPYC)."]}}